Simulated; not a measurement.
{"series": "Adsorption of compounds of Zr on hydroxylated anatase TiO₂(001), with 4.7 terminal OH per nm²", "what_changes": "the ligands", "about": "These values are gathered from the members' own records, and the series may have further members that aren't given here. A pair of members is compared in the methods that have both. The methods disagree on it if two put it in opposite orders, each by more than any stated margin, and it's otherwise too close to tell if one is within that margin. Signs are counted likewise. A percentage is null where the mean size is within the margin. Agreement between methods doesn't show that they're right.", "quantities": [{"quantity": "adsorption energy, in eV", "methods_and_checks": ["Plane-wave PAW DFT, with one adsorbate in a periodic slab's cell. A learned potential proposed the poses, r²SCAN+rVV10 relaxed the best, and the other functionals took its lowest structure, which they relaxed again on metals and left as it was elsewhere, so another form may be lower in them. Each value is for the lowest structure found in which the adsorbate stays whole, counted from the clean slab and the free adsorbate, and is negative for binding. A member that reacted in every start, or in effect in its lowest structure, is missing. Reactions weren't searched for and no barrier was calculated, so a member with no remark on a lower product may be only metastable too. Members can also differ in their cell, as each one's coverage shows, and unlike surfaces in their slab's thickness and in how fully they're ended."], "members": [{"member": "ZrCl4", "note": "0.8 per nm²; Zr bonded to the surface's O at 2.12 Å; its class is unchecked against measurements", "r²SCAN+rVV10": -1.87, "rev-vdW-DF2": -1.24, "RPBE-D3": -0.59, "HSE06-D3": -1.83, "ωB97M-V": -2.03}, {"member": "Zr(NMe2)4", "note": "0.8 per nm²; Zr bonded to the surface's O at 2.19 Å; the search also met a lower product of a reaction, at -3.77 eV in r²SCAN+rVV10; its class is unchecked against measurements", "r²SCAN+rVV10": -2.14, "rev-vdW-DF2": -1.46, "RPBE-D3": -1.66, "HSE06-D3": -2.11, "ωB97M-V": -2.29}, {"member": "ZrCp(NMe2)3", "note": "0.8 per nm²; N bonded to the surface's Ti at 2.28 Å, hydrogen-bonded; the search also met a lower product of a reaction, at -2.19 eV in r²SCAN+rVV10; its class is unchecked against measurements", "r²SCAN+rVV10": -1.16, "rev-vdW-DF2": -0.8, "RPBE-D3": -1.03, "HSE06-D3": -1.27, "ωB97M-V": -1.22}, {"member": "Zr(NEtMe)4", "note": "0.4 per nm²; N bonded to the surface's Ti at 2.15 Å; the search also met a lower product of a reaction, at -3.25 eV in r²SCAN+rVV10; its class is unchecked against measurements; its own record has a doubt", "r²SCAN+rVV10": -1.22, "rev-vdW-DF2": -0.78, "RPBE-D3": -1.1, "HSE06-D3": -1.27}], "agreement": {"margin": 0.05, "all methods": {"on_each_member's_sign": {"agree": 4, "disagree": 0}, "on_each_pair's_order": {"agree": 3, "disagree": 2, "too_close_to_tell": 1}}, "rev-vdW-DF2 against r²SCAN+rVV10": {"on_each_member's_sign": {"agree": 4, "disagree": 0}, "on_each_pair's_order": {"agree": 5, "disagree": 0, "too_close_to_tell": 1}, "mean_difference": 0.528, "mean_absolute_difference_as_percent_of_the_mean_size": 33.0, "mean_absolute_difference_in_changes_between_members_as_percent_of_their_mean_size": 32.0}, "RPBE-D3 against r²SCAN+rVV10": {"on_each_member's_sign": {"agree": 4, "disagree": 0}, "on_each_pair's_order": {"agree": 4, "disagree": 2}, "mean_difference": 0.503, "mean_absolute_difference_as_percent_of_the_mean_size": 31.5, "mean_absolute_difference_in_changes_between_members_as_percent_of_their_mean_size": 106.7}, "HSE06-D3 against r²SCAN+rVV10": {"on_each_member's_sign": {"agree": 4, "disagree": 0}, "on_each_pair's_order": {"agree": 5, "disagree": 0, "too_close_to_tell": 1}, "mean_difference": -0.0225, "mean_absolute_difference_as_percent_of_the_mean_size": 3.6, "mean_absolute_difference_in_changes_between_members_as_percent_of_their_mean_size": 14.8}, "ωB97M-V against r²SCAN+rVV10": {"on_each_member's_sign": {"agree": 3, "disagree": 0}, "on_each_pair's_order": {"agree": 3, "disagree": 0}, "mean_difference": -0.123, "mean_absolute_difference_as_percent_of_the_mean_size": 7.2, "mean_absolute_difference_in_changes_between_members_as_percent_of_their_mean_size": 10.2}}}]}